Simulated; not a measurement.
{"material": "Pnma Cr₃C(001) on Pmc2₁ AlInN₂(010) [wurtzite (10-10)]", "family": "metals on semiconductors and insulators", "design": {"substrate": "AlInN2", "film": "Cr3C", "fit": 1}, "method": "One abrupt interface between two stoichiometric slabs in vacuum, at 0 K, with the film strained to the substrate. Indices are on the axes of each space group's standard setting. Each crystal was relaxed beforehand in r²SCAN+rVV10 in VASP. The learned potential PET-MAD ranked its faces and endings, and with D3 chose the arrangement, and but for magnetic metals and some other magnets set the film's thinning and inner displacements and each slab's far face, which DFT holds as they are. r²SCAN+rVV10 in our DFT code (PAW, 480 eV, dipole correction) relaxed up to 6 Å on each side of the interface, and the same atoms of each slab alone, for up to three pairs of endings. The values are those of the pair with the highest work of separation less the cost of its two cuts, which is the potential's less what the bare slabs gain in DFT. Band edges are those of the unstrained bulk crystals in HSE06, plus any spin–orbit shift from r²SCAN in VASP, lined up by the atoms' potentials in each slab's middle, and followed to the interface along any field there.", "check_against_measurements": {"summary": "The barriers were compared with published measurements on 249 pairs, whatever face was measured and with a pair's two barriers related by its measured gap, and were 0.45 eV off for electrons and 0.53 for holes (root mean square), with the largest misses on wide gaps. Their differences between two substrates under one metal beat predicting none, though for electrons only narrowly without the gaps of over 5 eV, but those between two metals on one substrate didn't: they were 0.44 eV off against 0.38, though 70% of those measured at 0.2 eV or more had the right sign. The works were compared with those of 62 pairs, mostly from liquid drops on ceramics or glass and then raised by 28% (the median by which the solid metals' calculated surface energies exceed their liquids' measured surface tensions), and were 0.76 J/m² too high on average, most of all on nitrides, SiC and diamond, and their differences were worse than predicting none (1.04 against 0.54 J/m²). The dipole is unchecked. Where two metals' barriers were calculated to differ by 0.65 eV or more, the measured difference was typically a third of that, so a ranking of metals is the calculation's, and may not hold in real contacts. The 25 electron barriers that were calculated at 0.6 eV or less, with 1.5 eV or more for holes, were 0.5 eV too low on average. About a fifth of the library was added after this comparison: most of its magnets, ordered alloys and semimetals, every crystal of over 24 atoms, and those with Pr, Nd or a noble gas. Eleven electron barriers with those metals, seven of them Cr's, were then 0.77 eV off, or 0.43 without Cr on BN, which was 2.2 eV too low. Three more were stopped unfinished.", "properties": {"electron barrier": {"bar": "missed, with an error in a change of substrate of 0.63 eV, against a bar of 0.40 and 1.31 for predicting no change", "least_change_taken_as_resolved": "0.65 eV"}, "hole barrier": {"bar": "missed, with an error in a change of substrate of 0.80 eV, against a bar of 0.40 and 1.71 for predicting no change", "least_change_taken_as_resolved": "0.8 eV"}}, "failed": {"a barrier's change between two metals on one substrate": "an error of 0.44 eV, against a bar of 0.40 and 0.38 for predicting no change", "work of separation": "an error in a change of 1.04 J/m², against a bar of 0.45 and 0.54 for predicting no change"}}, "known_limit": "Against measurements of liquid metals on crystals with a gap, this method's works of separation did worse than predicting no change. They are those of ideal, clean faces, and can be many times the measured ones, above all on diamond, SiC and nitrides.", "warnings": ["Under this face, AlInN₂'s ordered cell has planes with unlike shares of In and Al, where a random alloy's are alike. So its bare levels and the values belong to this ordering and ending, and needn't be the alloy's.", "AlInN₂ is a small ordered cell, which stands for a crystal whose mixed atoms are usually disordered. Its gap and band edges may differ from a random one's by a few tenths of an eV.", "Nothing tests how far the two crystals would react in time, or whether this interface could be grown. Other faces, endings or oxygen contents can give very different values."], "substrate": {"formula": "AlInN2", "space_group": "Pmc2_1", "lattice_lengths_A": [3.288, 5.762, 5.368], "face": "(010)", "cells_in_the_ending": 1, "outer_planes_before_relaxing": "InN, AlN at 1.0 Å, AlN at 2.7 Å", "on_the_relaxed_bare_face": "each element's outermost atom lies at a depth of 0.0 Å for N, 0.1 Å for In and 0.8 Å for Al", "hse06_gap_eV": 2.51, "r2scan_rvv10_gap_without_spin_orbit_coupling_eV": 1.75, "spin_orbit_coupling_included": true, "bare_ionisation_energy_eV": 6.04, "bare_electron_affinity_eV": 3.53}, "film": {"formula": "Cr3C", "space_group": "Pnma", "lattice_lengths_A": [5.187, 6.558, 4.47], "face": "(001)", "cells_in_the_ending": 1, "outer_planes_before_relaxing": "Cr₃, Cr₃ at 0.8 Å, C at 1.2 Å, C at 1.9 Å", "on_the_relaxed_bare_face": "each element's outermost atom lies at a depth of 0.0 Å for Cr and 1.2 Å for C", "note": "The lattice lengths are the unstrained crystal's, and the bare levels the strained film's.", "bare_work_function_eV": 4.44}, "fit": "1 cell of Cr₃C(001) on 2 of AlInN₂(010), with [100] along [001], in 35.3 Å² and 112 atoms; the film is strained by +3.5% and +0.3% in the plane and −1.9% along its normal", "values": {"electron_barrier_eV": 0.38, "hole_barrier_eV": 2.14, "work_of_separation_J_per_m2": 4.2, "shortest_distance_across_A": 1.8, "interface_dipole_eV": 0.53}, "standard_errors": {"work_of_separation_J_per_m2": 0.2, "electron_barrier_eV": 0.03, "hole_barrier_eV": 0.03, "interface_dipole_eV": 0.11, "shortest_distance_across_A": 0.09}, "definitions": {"electron_barrier_eV": "The substrate's conduction edge less the Fermi level.", "hole_barrier_eV": "The Fermi level less the substrate's valence edge.", "work_of_separation_J_per_m2": "The energy to part the interface into two relaxed slabs, with the film still strained.", "shortest_distance_across_A": "The shortest distance between an atom of the substrate and one of the film.", "interface_dipole_eV": "How far joining raises the film's levels against the substrate's, from where a common vacuum level puts them.", "standard_errors": "Rough allowances for tied endings, a field in a slab, charge in r²SCAN's bands or a semimetal's gap on the k-mesh. They aren't statistical, and leave out the method's own error."}, "search": ["the learned potential PET-MAD, with D3's dispersion, relaxed 48 placings of 3 pairs of endings, and has a work of separation of 4.10 J/m² for this one", "AlInN₂ ends, before relaxing and in one cell of its face, in InN, AlN at 1.0 Å, AlN at 2.7 Å", "Cr₃C ends, before relaxing and in one cell of its face, in Cr₃, Cr₃ at 0.8 Å, C at 1.2 Å, C at 1.9 Å", "AlInN₂'s indices are on its ordered cell's axes, and its (010) is the (10-10) face of its parent wurtzite"], "other_endings": ["in the same DFT with Cr₃C ending in C, Cr₃ at 0.4 Å, Cr₃ at 1.2 Å, C at 1.6 Å, which ranks 0.19 J/m² behind: electron barrier 0.33 eV, hole barrier 2.19 eV, dipole +0.75 eV and work of separation 3.79 J/m², with a bare work function of 4.60 eV for Cr₃C and Cr–N nearest across (its joined cell's furthest atom, of C, moved 0.59 Å)", "in the same DFT with Cr₃C ending in C, C at 0.6 Å, Cr₃ at 1.0 Å, Cr₃ at 1.8 Å, which ranks 1.20 J/m² behind: electron barrier 0.44 eV, hole barrier 2.07 eV, dipole +1.02 eV and work of separation 3.05 J/m², with a bare work function of 4.99 eV for Cr₃C and C–N nearest across (its joined cell's furthest atom, of C, moved 0.53 Å)", "another pair of endings ties with the first, in this ranking or in the potential's alone, so its values could have come first"], "bonding": "shortest distance across 1.80 Å (Cr–N, the film's atom first); contacts within 1.17 times their covalent radii and 0.7 Å of both atoms' shortest: Cr–N 8.5 per nm² at 1.80–2.16 Å, Cr–In 14.2 per nm² at 2.62–3.28 Å", "structure": {"cell_A": [[0.0, 5.368, 0.0], [-6.576, 0.0, 0.0], [0.0, 0.0, 50.4]], "symbols": "In N Al N N Al N In In N Al N N Al N In In N Al N N Al N In In N Al N N Al N In In N Al N N Al N In In N Al N N Al N In In N Al N N Al N In In N Al N N Al N In C C Cr Cr Cr Cr Cr Cr C C Cr Cr Cr Cr Cr Cr C C Cr Cr Cr Cr Cr Cr C C Cr Cr Cr Cr Cr Cr C C Cr Cr Cr Cr Cr Cr C C Cr Cr Cr Cr Cr Cr", "substrate_atoms": 64, "positions_from_the_learned_potential_A": [[-3.29, 5.17, 7.75], [-3.29, 3.13, 7.59], [-1.64, 2.66, 8.37], [-1.65, 0.78, 8.61], [-1.65, 3.48, 10.14], [-1.64, 5.35, 10.35], [-3.29, 0.51, 11.17], [-3.29, 2.69, 11.23], [-3.29, 5.36, 13.26], [-3.29, 3.18, 13.34], [-1.64, 2.67, 14.21], [-1.64, 0.8, 14.36], [-1.64, 3.48, 15.9], [-1.64, 5.36, 16.05], [-3.29, 0.5, 16.92], [-3.29, 2.68, 17.0], [-3.29, 5.36, 19.02], [-3.29, 3.18, 19.1], [-1.64, 2.67, 19.97], [-1.64, 0.8, 20.12], [-1.64, 3.48, 21.66], [-1.64, 5.36, 21.82], [-3.29, 0.5, 22.68], [-3.29, 2.68, 22.76], [-3.28, 5.35, 24.75], [-3.28, 3.18, 24.86], [-1.64, 2.67, 25.71], [-1.66, 0.79, 25.88], [-1.63, 3.5, 27.4], [-1.66, 0.01, 27.56], [-3.31, 0.4, 28.6], [-3.27, 2.81, 28.58], [-0.0, 5.17, 7.75], [-0.0, 3.13, 7.59], [-4.93, 2.66, 8.37], [-4.93, 0.78, 8.61], [-4.93, 3.48, 10.14], [-4.93, 5.35, 10.35], [-0.0, 0.51, 11.17], [-0.0, 2.69, 11.23], [0.0, 5.36, 13.26], [0.0, 3.18, 13.34], [-4.93, 2.67, 14.21], [-4.93, 0.8, 14.36], [-4.93, 3.48, 15.9], [-4.93, 5.36, 16.05], [0.0, 0.5, 16.92], [0.0, 2.68, 17.0], [0.0, 5.36, 19.02], [0.0, 3.18, 19.1], [-4.93, 2.67, 19.97], [-4.93, 0.8, 20.12], [-4.93, 3.48, 21.66], [-4.93, 5.36, 21.82], [0.0, 0.5, 22.68], [0.0, 2.68, 22.76], [-0.0, 5.36, 24.78], [-6.58, 3.18, 24.86], [-4.93, 2.67, 25.7], [-4.91, 0.79, 25.87], [-4.92, 3.5, 27.38], [-4.9, 5.35, 27.54], [-6.55, 0.57, 28.37], [-6.53, 2.92, 28.65], [-5.69, 2.64, 42.81], [-2.4, 1.26, 42.01], [-5.69, 4.31, 41.99], [-3.78, 2.63, 42.04], [-1.03, 2.63, 42.04], [-3.7, 0.03, 41.25], [-1.1, 0.04, 41.24], [-5.69, 1.55, 41.27], [-2.4, 3.81, 40.94], [-5.69, 5.09, 40.17], [-2.4, 1.95, 39.94], [-4.4, 3.45, 39.93], [-0.4, 3.46, 39.92], [-4.41, 0.81, 39.07], [-0.39, 0.81, 39.06], [-2.4, 4.58, 39.05], [-5.69, 2.43, 38.7], [-2.4, 1.1, 38.08], [-5.67, 4.28, 37.73], [-3.68, 2.68, 37.68], [-1.13, 2.72, 37.71], [-3.68, 5.36, 36.9], [-1.13, 0.04, 36.88], [-5.66, 1.59, 36.86], [-2.38, 3.78, 36.53], [-5.71, 5.1, 35.87], [-2.43, 1.92, 35.54], [-4.41, 3.52, 35.49], [-0.38, 3.48, 35.52], [-4.41, 0.81, 34.66], [-0.39, 0.82, 34.7], [-2.42, 4.62, 34.67], [-5.69, 2.41, 34.32], [-2.44, 1.08, 33.65], [-5.66, 4.28, 33.37], [-3.69, 2.71, 33.26], [-1.16, 2.72, 33.37], [-3.68, 5.35, 32.41], [-1.1, 5.34, 32.56], [-5.77, 1.58, 32.47], [-2.36, 3.77, 32.03], [-5.62, 5.14, 31.46], [-2.25, 1.85, 31.29], [-4.43, 3.36, 31.13], [-0.29, 3.51, 31.23], [-4.14, 0.9, 30.35], [-0.34, 0.54, 30.13], [-2.31, 4.85, 30.29]], "relaxed_positions_A": [[-3.29, 5.17, 7.75], [-3.29, 3.13, 7.59], [-1.64, 2.66, 8.37], [-1.65, 0.78, 8.61], [-1.65, 3.48, 10.14], [-1.64, 5.35, 10.35], [-3.29, 0.51, 11.17], [-3.29, 2.69, 11.23], [-3.29, 5.36, 13.26], [-3.29, 3.18, 13.34], [-1.64, 2.67, 14.21], [-1.64, 0.8, 14.36], [-1.64, 3.48, 15.9], [-1.64, 5.36, 16.05], [-3.29, 0.5, 16.92], [-3.29, 2.68, 17.0], [-3.29, 5.36, 19.02], [-3.29, 3.18, 19.1], [-1.64, 2.67, 19.97], [-1.64, 0.8, 20.12], [-1.64, 3.48, 21.66], [-1.64, 5.36, 21.82], [-3.29, 0.5, 22.68], [-3.29, 2.68, 22.76], [-3.29, 5.36, 24.77], [-3.29, 3.18, 24.85], [-1.65, 2.68, 25.73], [-1.66, 0.8, 25.9], [-1.66, 3.51, 27.4], [-1.67, 0.01, 27.58], [-3.31, 0.41, 28.62], [-3.28, 2.82, 28.63], [-0.0, 5.17, 7.75], [-0.0, 3.13, 7.59], [-4.93, 2.66, 8.37], [-4.93, 0.78, 8.61], [-4.93, 3.48, 10.14], [-4.93, 5.35, 10.35], [-0.0, 0.51, 11.17], [-0.0, 2.69, 11.23], [0.0, 5.36, 13.26], [0.0, 3.18, 13.34], [-4.93, 2.67, 14.21], [-4.93, 0.8, 14.36], [-4.93, 3.48, 15.9], [-4.93, 5.36, 16.05], [0.0, 0.5, 16.92], [0.0, 2.68, 17.0], [0.0, 5.36, 19.02], [0.0, 3.18, 19.1], [-4.93, 2.67, 19.97], [-4.93, 0.8, 20.12], [-4.93, 3.48, 21.66], [-4.93, 5.36, 21.82], [0.0, 0.5, 22.68], [0.0, 2.68, 22.76], [-0.0, 5.37, 24.8], [-6.58, 3.19, 24.86], [-4.94, 2.68, 25.72], [-4.92, 0.81, 25.88], [-4.93, 3.51, 27.38], [-4.91, 5.36, 27.55], [-6.55, 0.58, 28.4], [-6.55, 2.94, 28.67], [-5.67, 2.65, 42.8], [-2.38, 1.26, 41.99], [-5.66, 4.32, 41.98], [-3.75, 2.63, 42.02], [-1.01, 2.63, 42.03], [-3.68, 0.04, 41.23], [-1.08, 0.04, 41.23], [-5.67, 1.55, 41.26], [-2.37, 3.82, 40.93], [-5.67, 5.1, 40.16], [-2.37, 1.96, 39.93], [-4.37, 3.46, 39.91], [-0.38, 3.46, 39.91], [-4.38, 0.82, 39.06], [-0.37, 0.82, 39.04], [-2.38, 4.59, 39.04], [-5.67, 2.43, 38.69], [-2.37, 1.1, 38.06], [-5.64, 4.28, 37.71], [-3.66, 2.68, 37.67], [-1.11, 2.72, 37.69], [-3.66, 5.37, 36.89], [-1.11, 0.04, 36.87], [-5.64, 1.6, 36.85], [-2.36, 3.79, 36.51], [-5.68, 5.1, 35.85], [-2.4, 1.93, 35.52], [-4.39, 3.53, 35.48], [-0.36, 3.49, 35.5], [-4.4, 0.83, 34.67], [-0.38, 0.84, 34.7], [-2.38, 4.6, 34.65], [-5.67, 2.42, 34.29], [-2.41, 1.09, 33.63], [-5.65, 4.28, 33.35], [-3.66, 2.71, 33.27], [-1.12, 2.72, 33.36], [-3.67, 5.34, 32.44], [-1.07, 5.31, 32.57], [-5.72, 1.58, 32.43], [-2.37, 3.78, 32.03], [-5.59, 5.09, 31.46], [-2.18, 1.79, 31.42], [-4.38, 3.3, 31.11], [-0.32, 3.49, 31.2], [-4.18, 0.84, 30.34], [-0.29, 0.58, 30.17], [-2.34, 4.86, 30.32]], "largest_force_eV_per_A": 0.057}, "run_times": ["structure search with the learned potential PET-MAD and D3 (112 atoms): 339 s on 16 vCPUs (AMD EPYC).", "r²SCAN+rVV10 potentials and edges of a bulk crystal in our DFT code (8 atoms): 5 s on 16 vCPUs (AMD EPYC).", "HSE06 band edges of a bulk crystal in our DFT code (8 atoms): 9 s on 16 vCPUs (AMD EPYC).", "r²SCAN+rVV10 relaxation of a slab in our DFT code, 7 runs (48 to 112 atoms): 71 to 875 s each on 16 vCPUs (Intel Xeon).", "r²SCAN+rVV10 single point of a slab in our DFT code, 7 runs (48 to 112 atoms): 81 to 352 s each on 16 vCPUs (Intel Xeon)."]}